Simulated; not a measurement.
{"formula": "Gd2Y3S6", "space_group": "C2/m", "property": "magnetic ground state among collinear orders", "method": {"name": "r²SCAN", "program": "dft", "known_error": "On compounds whose moments are Gd's in our tests, it told rightly whether a magnet has a net moment or is an antiferromagnet in 74 of 88, and gave a net moment to 14 of the 68 antiferromagnets. Its competing phases and elements may have used any of our builds. Put on one zero, their energies agreed within 0.13 meV per atom in nine of ten, but about one magnetic run in fifty ended in another state."}, "notes": ["The moments are spins alone, and a site's is that within a sphere whose radius is about 0.4 of its atom's shortest bond.", "r²SCAN can choose the wrong magnetic order in a metal."], "caution": "Some of these results are doubtful; see the notes after them.", "structure": {"cell": {"a": 6.791, "b": 11.751, "c": 6.793, "beta": 109.43}, "sites": [["Gd", "4g", 0, 0.1655, 0], ["Y", "2c", 0, 0, 0.5], ["Y", "4h", 0, 0.3371, 0.5], ["S", "4i", 0.2512, 0, 0.2506], ["S", "8j", 0.2472, 0.1675, 0.7444]], "relaxed_in": "r²SCAN", "starting_structure": "a guess, made by putting other elements into another crystal's structure, and relaxing or resizing it with learned potentials"}, "values": {"magnetic_order": "antiferromagnetic", "kind_of_order_is_decided_in_this_method": true, "net_moment_μB_per_formula_unit": 0.0, "site_moments_μB": {"Gd": [7.01, -7.01]}, "list_of_orders": [{"order": "the ground state's order (spins opposed in none of the Gd–Gd pairs at 3.89 Å, all at 3.93 Å and 3/5 at 6.79 Å)", "energy_meV_per_magnetic_atom": -9.4}, {"order": "spins opposed in all of the Gd–Gd pairs at 3.89 Å, none at 3.93 Å and 4/5 at 6.79 Å", "energy_meV_per_magnetic_atom": -7.7}, {"order": "spins opposed in all of the Gd–Gd pairs at 3.89 Å, half at 3.93 Å and half at 6.79 Å", "energy_meV_per_magnetic_atom": -5.6}, {"order": "spins opposed in all of the Gd–Gd pairs at 3.89 Å, all at 3.93 Å and 1/5 at 6.79 Å", "energy_meV_per_magnetic_atom": -5.3}, {"order": "parallel spins", "energy_meV_per_magnetic_atom": 0}]}, "ground_state": {"method": "r²SCAN", "program": "dft", "energy_above_hull_meV_per_atom": 0}, "notes_on_the_results": {"notes": ["By their coarse meshes of k-points, the list's energies can be several meV off.", "Spins are parallel out to 3.89 Å, and opposed in all of the Gd–Gd pairs at 3.93 Å.", "This is the lowest state found from 12 collinear starts. The list's distances and energies, per Gd, are from rougher runs with fewer k-points, on the structure relaxed from parallel spins. With the two compared states relaxed and with the full k-points, this state lies 9.7 meV per Gd below parallel spins. The list leaves out further states, from −5.1 up."]}}